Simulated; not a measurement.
{"material": "P2₁/m TiS₃(10-1) on P-4m2 Ga₂AsP(100) [zincblende (110)]", "family": "junctions of semiconductors and insulators", "design": {"substrate": "Ga2AsP", "film": "TiS3", "fit": 1}, "method": "One abrupt interface between two stoichiometric slabs in vacuum, at 0 K, with the film strained to the substrate. Indices are on the axes of each space group's standard setting. Each crystal was relaxed beforehand in r²SCAN+rVV10 in VASP. The learned potential PET-MAD ranked its faces and endings, and with D3 chose the arrangement, and but for magnetic metals and some other magnets set the film's thinning and inner displacements and each slab's far face, which DFT holds as they are. r²SCAN+rVV10 in our DFT code (PAW, 480 eV, dipole correction) relaxed up to 6 Å on each side of the interface, and the same atoms of each slab alone, for up to three pairs of endings. The values are those of the pair with the highest work of separation less the cost of its two cuts, which is the potential's less what the bare slabs gain in DFT. Band edges are those of the unstrained bulk crystals in HSE06, plus any spin–orbit shift from r²SCAN in VASP, lined up by the atoms' potentials in each slab's middle, and followed to the interface along any field there.", "check_against_measurements": {"summary": "The valence offsets were compared with published measurements on 103 pairs, whatever face was measured, and the conduction offsets on 40, many of them derived from measured gaps. They were 0.91 and 0.93 eV off (root mean square). Half of the valence offsets were within 0.38 eV, but 19 missed by over 1 eV, and the worst by 3.9 eV. Sorted afterwards, those with a face that is said to be made neutral by a partly filled plane, or with a warning of a field, did no better than predicting no change, and those with a gap of over 6 eV were about 1.2 eV off. The work and the dipole are unchecked. About a fifth of the library was added after this comparison: most of its magnets, ordered alloys and semimetals, every crystal of over 24 atoms, and those with Pr, Nd or a noble gas.", "properties": {"valence offset": {"bar": "missed, with a mean error in a change of 0.92 eV, against a bar of 0.35 and 1.76 for predicting no change", "least_change_taken_as_resolved": "0.95 eV"}, "conduction offset": {"bar": "missed, with a mean error in a change of 0.70 eV, against a bar of 0.35 and 1.42 for predicting no change", "least_change_taken_as_resolved": "0.95 eV"}}}, "warnings": ["Under this face, Ga₂AsP's ordered cell has planes with unlike shares of As and P, where a random alloy's are alike. So its bare levels and the values belong to this ordering and ending, and needn't be the alloy's.", "Ga₂AsP is a small ordered cell, which stands for a crystal whose mixed atoms are usually disordered. Its gap and band edges may differ from a random one's by a few tenths of an eV.", "Nothing tests how far the two crystals would react in time, or whether this interface could be grown. Other faces, endings or oxygen contents can give very different values."], "caution": "Some of these results are doubtful; see the notes after them.", "substrate": {"formula": "Ga2AsP", "space_group": "P-4m2", "lattice_lengths_A": [3.912, 3.912, 5.561], "face": "(100)", "cells_in_the_ending": 1, "outer_planes_before_relaxing": "GaP, GaAs at 2.0 Å", "on_the_relaxed_bare_face": "each element's outermost atom lies at a depth of 0.0 Å for P, 0.5 Å for Ga and 2.1 Å for As", "hse06_gap_eV": 1.76, "r2scan_rvv10_gap_without_spin_orbit_coupling_eV": 1.45, "spin_orbit_coupling_included": true, "bare_ionisation_energy_eV": 5.4, "bare_electron_affinity_eV": 3.64}, "film": {"formula": "TiS3", "space_group": "P2_1/m", "lattice_lengths_A": [4.988, 3.403, 8.81], "face": "(10-1)", "cells_in_the_ending": 1, "outer_planes_before_relaxing": "S, S₂ at 0.4 Å, Ti at 0.7 Å, Ti at 1.9 Å", "on_the_relaxed_bare_face": "each element's outermost atom lies at a depth of 0.0 Å for S and 0.9 Å for Ti", "note": "The lattice lengths are the unstrained crystal's, and the bare levels the strained film's.", "hse06_gap_eV": 1.09, "r2scan_rvv10_gap_without_spin_orbit_coupling_eV": 0.49, "spin_orbit_coupling_included": false, "bare_ionisation_energy_eV": 5.71, "bare_electron_affinity_eV": 4.62}, "fit": "2 cells of TiS₃(10-1) on 3 of Ga₂AsP(100), with [010] along [011], in 65.3 Å² and 152 atoms; the film is strained by +0.6% and −0.2% in the plane and +0.3% along its normal", "values": {"valence_offset_eV": 0.29, "conduction_offset_eV": -0.38, "work_of_separation_J_per_m2": 0.54, "shortest_distance_across_A": 2.12, "interface_dipole_eV": 0.6, "alignment": "straddling (type I), with the lower conduction edge in TiS₃ and the higher valence edge in TiS₃"}, "standard_errors": {}, "definitions": {"valence_offset_eV": "The film's valence edge less the substrate's.", "conduction_offset_eV": "The film's conduction edge less the substrate's.", "work_of_separation_J_per_m2": "The energy to part the interface into two relaxed slabs, with the film still strained.", "shortest_distance_across_A": "The shortest distance between an atom of the substrate and one of the film.", "interface_dipole_eV": "How far joining raises the film's levels against the substrate's, from where a common vacuum level puts them."}, "search": ["the learned potential PET-MAD, with D3's dispersion, relaxed 32 placings of 2 pairs of endings, and has a work of separation of 0.52 J/m² for this one", "Ga₂AsP ends, before relaxing and in one cell of its face, in GaP, GaAs at 2.0 Å", "TiS₃ ends, before relaxing and in one cell of its face, in S, S₂ at 0.4 Å, Ti at 0.7 Å, Ti at 1.9 Å", "Ga₂AsP's indices are on its ordered cell's axes, and its (100) is the (110) face of its parent zincblende"], "other_endings": ["in the same DFT with Ga₂AsP ending in GaAs, GaP at 2.0 Å, which ranks 0.24 J/m² behind: valence offset −0.02 eV, conduction offset −0.69 eV, dipole +0.30 eV and work of separation 0.29 J/m², with a bare ionisation energy of 5.38 eV for Ga₂AsP and S–As nearest across (its joined cell's furthest atom, of Ga, moved 0.61 Å)"], "bonding": "shortest distance across 2.12 Å (S–P, the film's atom first); contacts within 1.17 times their covalent radii and 0.7 Å of both atoms' shortest: S–P 3.1 per nm² at 2.12 Å, S–Ga 3.1 per nm² at 2.26–2.29 Å", "structure": {"cell_A": [[3.912, 5.561, 0.0], [-7.824, 5.561, 0.0], [0.0, 0.0, 60.48]], "symbols": "Ga As Ga P Ga As Ga P Ga As Ga P Ga As Ga P Ga As Ga P Ga As Ga P Ga As Ga P Ga As Ga P Ga As Ga P Ga As Ga P Ga As Ga P Ga As Ga P Ga As Ga P Ga As Ga P Ga As Ga P Ga As Ga P Ga As Ga P Ga As Ga P S S S Ti Ti S S S S S S Ti Ti S S S S S S Ti Ti S S S S S S Ti Ti S S S S S S Ti Ti S S S S S S Ti Ti S S S S S S Ti Ti S S S S S S Ti Ti S S S S S S Ti Ti S S S S S S Ti Ti S S S", "substrate_atoms": 72, "positions_from_the_learned_potential_A": [[-5.87, 4.55, 8.55], [-3.91, 5.73, 7.82], [-3.91, 7.0, 9.94], [-1.95, 8.34, 10.09], [-1.95, 9.71, 12.04], [-3.91, 5.6, 11.98], [-3.91, 7.0, 13.96], [-1.96, 8.34, 13.96], [-1.96, 9.68, 15.92], [-3.91, 5.56, 15.92], [-3.91, 7.0, 17.88], [-1.96, 8.34, 17.88], [-1.96, 9.68, 19.83], [-3.91, 5.56, 19.83], [-3.91, 7.0, 21.79], [-1.96, 8.34, 21.79], [-1.96, 9.68, 23.74], [-3.91, 5.56, 23.74], [-3.91, 7.0, 25.72], [-1.95, 8.35, 25.73], [-5.85, 4.18, 27.67], [-3.87, 5.57, 27.71], [-3.88, 7.04, 29.65], [-1.92, 8.4, 29.68], [1.96, 4.55, 8.55], [0.0, 0.17, 7.82], [0.01, 1.43, 9.94], [-5.86, 8.34, 10.09], [1.96, 4.15, 12.04], [0.0, 0.04, 11.98], [0.0, 1.44, 13.96], [-5.87, 8.34, 13.96], [1.96, 4.12, 15.92], [0.0, 0.0, 15.92], [0.0, 1.44, 17.88], [-5.87, 8.34, 17.88], [1.96, 4.12, 19.83], [0.0, 0.0, 19.83], [0.0, 1.44, 21.79], [-5.87, 8.34, 21.79], [1.96, 4.12, 23.74], [0.0, 0.0, 23.74], [-0.01, 1.42, 25.69], [1.93, 2.76, 25.68], [1.91, 4.12, 27.62], [-3.95, 11.05, 27.61], [-0.17, 1.37, 29.5], [-5.94, 8.18, 29.46], [-1.96, 4.55, 8.55], [0.0, 5.73, 7.82], [0.01, 7.0, 9.94], [-1.95, 2.78, 10.09], [-1.95, 4.15, 12.04], [0.0, 5.6, 11.98], [0.0, 7.0, 13.96], [-1.96, 2.78, 13.96], [-1.96, 4.12, 15.92], [0.0, 5.56, 15.92], [0.0, 7.0, 17.88], [-1.96, 2.78, 17.88], [-1.96, 4.12, 19.83], [0.0, 5.56, 19.83], [0.0, 7.0, 21.79], [-1.96, 2.78, 21.79], [-1.96, 4.12, 23.74], [0.0, 5.56, 23.74], [-0.0, 6.98, 25.72], [-1.97, 2.75, 25.63], [-1.98, 4.06, 27.56], [-0.05, 5.54, 27.69], [0.12, 7.17, 29.48], [-1.91, 2.91, 29.54], [-5.68, 6.03, 52.66], [-3.09, 4.21, 52.45], [2.85, 6.22, 52.37], [-1.56, 9.37, 51.79], [0.65, 1.53, 50.81], [-3.5, 4.49, 50.46], [2.13, 6.73, 50.53], [-2.95, 10.35, 49.99], [0.46, 1.66, 48.14], [-4.59, 5.29, 47.73], [1.12, 7.4, 47.76], [-3.11, 10.47, 47.41], [-1.04, 2.7, 46.22], [-5.27, 5.76, 45.87], [0.44, 7.89, 45.9], [3.22, 5.96, 45.49], [-1.19, 2.83, 43.56], [-6.24, 6.46, 43.15], [-0.53, 8.58, 43.18], [3.06, 6.08, 42.83], [-2.69, 3.87, 41.64], [0.91, 1.37, 41.29], [-1.2, 9.06, 41.32], [1.57, 7.13, 40.91], [-2.84, 4.0, 38.98], [-0.06, 2.07, 38.57], [-2.18, 9.75, 38.6], [1.41, 7.26, 38.25], [-4.33, 5.04, 37.06], [-0.74, 2.55, 36.71], [-2.85, 10.23, 36.75], [-0.09, 8.27, 36.33], [-4.54, 5.17, 34.4], [-1.8, 3.27, 34.2], [-3.77, 10.96, 34.26], [-0.23, 8.4, 33.7], [-6.17, 6.62, 32.85], [-2.29, 3.62, 32.26], [-0.36, 0.49, 31.58], [-1.84, 9.42, 31.55], [-3.73, 8.81, 52.66], [-1.13, 6.99, 52.45], [0.89, 3.44, 52.37], [-3.52, 6.59, 51.79], [2.61, 4.31, 50.81], [-1.55, 7.27, 50.46], [0.17, 3.95, 50.53], [-4.91, 7.57, 49.99], [2.42, 4.44, 48.14], [-2.64, 8.07, 47.73], [-0.84, 4.62, 47.76], [-5.07, 7.69, 47.41], [0.92, 5.48, 46.22], [-3.31, 8.54, 45.87], [-1.51, 5.11, 45.9], [1.26, 3.18, 45.49], [0.77, 5.61, 43.56], [-4.28, 9.24, 43.15], [-2.49, 5.79, 43.18], [1.11, 3.3, 42.83], [-0.73, 6.65, 41.64], [2.86, 4.16, 41.29], [-3.16, 6.28, 41.32], [-0.39, 4.35, 40.91], [-0.88, 6.78, 38.98], [1.89, 4.85, 38.57], [-4.14, 6.97, 38.6], [-0.54, 4.48, 38.25], [-2.38, 7.82, 37.06], [1.22, 5.33, 36.71], [-4.81, 7.45, 36.75], [-2.04, 5.53, 36.32], [-2.53, 7.97, 34.41], [0.29, 5.94, 33.82], [1.96, 2.84, 34.21], [-2.24, 5.62, 33.72], [-4.11, 9.25, 32.76], [-0.54, 6.56, 32.06], [1.6, 3.27, 31.45], [-3.9, 6.7, 31.91]], "relaxed_positions_A": [[-5.87, 4.55, 8.55], [-3.91, 5.73, 7.82], [-3.91, 7.0, 9.94], [-1.95, 8.34, 10.09], [-1.95, 9.71, 12.04], [-3.91, 5.6, 11.98], [-3.91, 7.0, 13.96], [-1.96, 8.34, 13.96], [-1.96, 9.68, 15.92], [-3.91, 5.56, 15.92], [-3.91, 7.0, 17.88], [-1.96, 8.34, 17.88], [-1.96, 9.68, 19.83], [-3.91, 5.56, 19.83], [-3.91, 7.0, 21.79], [-1.96, 8.34, 21.79], [-1.96, 9.68, 23.74], [-3.91, 5.56, 23.74], [-3.91, 7.01, 25.73], [-1.94, 8.35, 25.73], [-5.85, 4.18, 27.67], [-3.87, 5.58, 27.71], [-3.88, 7.04, 29.66], [-1.92, 8.39, 29.67], [1.96, 4.55, 8.55], [0.0, 0.17, 7.82], [0.01, 1.43, 9.94], [-5.86, 8.34, 10.09], [1.96, 4.15, 12.04], [0.0, 0.04, 11.98], [0.0, 1.44, 13.96], [-5.87, 8.34, 13.96], [1.96, 4.12, 15.92], [0.0, 0.0, 15.92], [0.0, 1.44, 17.88], [-5.87, 8.34, 17.88], [1.96, 4.12, 19.83], [0.0, 0.0, 19.83], [0.0, 1.44, 21.79], [-5.87, 8.34, 21.79], [1.96, 4.12, 23.74], [0.0, 0.0, 23.74], [-0.01, 1.43, 25.69], [1.94, 2.77, 25.69], [1.92, 4.13, 27.63], [-3.94, 11.07, 27.61], [-0.14, 1.39, 29.51], [-5.93, 8.2, 29.47], [-1.96, 4.55, 8.55], [0.0, 5.73, 7.82], [0.01, 7.0, 9.94], [-1.95, 2.78, 10.09], [-1.95, 4.15, 12.04], [0.0, 5.6, 11.98], [0.0, 7.0, 13.96], [-1.96, 2.78, 13.96], [-1.96, 4.12, 15.92], [0.0, 5.56, 15.92], [0.0, 7.0, 17.88], [-1.96, 2.78, 17.88], [-1.96, 4.12, 19.83], [0.0, 5.56, 19.83], [0.0, 7.0, 21.79], [-1.96, 2.78, 21.79], [-1.96, 4.12, 23.74], [0.0, 5.56, 23.74], [-0.0, 6.98, 25.72], [-1.96, 2.76, 25.63], [-1.98, 4.06, 27.57], [-0.05, 5.54, 27.7], [0.13, 7.19, 29.49], [-1.91, 2.92, 29.55], [-5.7, 6.04, 52.7], [-3.1, 4.22, 52.48], [2.83, 6.23, 52.4], [-1.58, 9.38, 51.83], [0.64, 1.54, 50.84], [-3.52, 4.5, 50.49], [2.11, 6.74, 50.56], [-2.96, 10.36, 50.03], [0.44, 1.67, 48.17], [-4.61, 5.3, 47.76], [1.1, 7.41, 47.79], [-3.13, 10.48, 47.44], [-1.05, 2.71, 46.25], [-5.28, 5.77, 45.9], [0.43, 7.9, 45.94], [3.2, 5.97, 45.53], [-1.2, 2.84, 43.59], [-6.25, 6.47, 43.18], [-0.55, 8.59, 43.21], [3.05, 6.09, 42.87], [-2.7, 3.88, 41.68], [0.89, 1.38, 41.33], [-1.22, 9.07, 41.36], [1.55, 7.14, 40.95], [-2.85, 4.01, 39.02], [-0.08, 2.08, 38.61], [-2.2, 9.76, 38.64], [1.4, 7.27, 38.29], [-4.35, 5.05, 37.1], [-0.75, 2.56, 36.75], [-2.87, 10.24, 36.78], [-0.1, 8.28, 36.35], [-4.54, 5.17, 34.4], [-1.77, 3.26, 34.2], [-3.74, 10.93, 34.28], [-0.23, 8.4, 33.73], [-6.17, 6.61, 32.85], [-2.31, 3.65, 32.27], [-0.35, 0.5, 31.58], [-1.82, 9.42, 31.52], [-3.74, 8.82, 52.7], [-1.14, 7.0, 52.48], [0.88, 3.45, 52.4], [-3.53, 6.6, 51.83], [2.59, 4.32, 50.84], [-1.56, 7.28, 50.49], [0.16, 3.96, 50.56], [-4.92, 7.58, 50.03], [2.4, 4.45, 48.17], [-2.65, 8.08, 47.76], [-0.85, 4.63, 47.79], [-5.08, 7.7, 47.44], [0.9, 5.49, 46.25], [-3.33, 8.55, 45.9], [-1.53, 5.12, 45.94], [1.25, 3.19, 45.53], [0.75, 5.62, 43.59], [-4.3, 9.25, 43.18], [-2.5, 5.8, 43.21], [1.09, 3.31, 42.87], [-0.74, 6.66, 41.68], [2.85, 4.17, 41.33], [-3.17, 6.29, 41.36], [-0.4, 4.36, 40.95], [-0.9, 6.79, 39.02], [1.88, 4.86, 38.61], [-4.15, 6.98, 38.64], [-0.56, 4.49, 38.29], [-2.39, 7.83, 37.1], [1.2, 5.34, 36.75], [-4.82, 7.46, 36.78], [-2.05, 5.53, 36.35], [-2.53, 7.97, 34.41], [0.3, 5.96, 33.83], [1.95, 2.83, 34.2], [-2.24, 5.62, 33.74], [-4.11, 9.25, 32.77], [-0.55, 6.56, 32.07], [1.59, 3.29, 31.46], [-3.89, 6.71, 31.92]], "largest_force_eV_per_A": 0.03}, "notes_on_the_results": {"warnings": ["The crystals have begun to react or mix, and the values include that. These atoms have lost at least half of their shortest bonds to their own crystal, and are bonded to the other: 1 S of TiS₃ (from S to Ga) and 1 S of TiS₃ (from S to P)."]}, "run_times": ["structure search with the learned potential PET-MAD and D3 (152 atoms): 278 s on 16 vCPUs (AMD EPYC).", "r²SCAN+rVV10 potentials and edges of a bulk crystal in our DFT code, 2 runs (4 to 8 atoms): 4 to 7 s each on 16 vCPUs (AMD EPYC, Intel Xeon).", "HSE06 band edges of a bulk crystal in our DFT code, 2 runs (4 to 8 atoms): 6 s each on 16 vCPUs (AMD EPYC).", "r²SCAN+rVV10 relaxation of a slab in our DFT code, 5 runs (72 to 152 atoms): 74 to 565 s each on 16 vCPUs (AMD EPYC, Intel Xeon).", "r²SCAN+rVV10 single point of a slab in our DFT code, 5 runs (72 to 152 atoms): 42 to 287 s each on 16 vCPUs (AMD EPYC, Intel Xeon)."]}